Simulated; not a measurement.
{"subject": "Diffusion of F as an interstitial along the coincidence interface of Al-terminated θ-CuAl2(001) with O-terminated α-quartz SiO2(0001)", "series": ["Interstitials diffusing along the coincidence interface of Al-terminated θ-CuAl2(001) with O-terminated α-quartz SiO2(0001), in which the moving element changes", "Diffusion of F as an interstitial along interfaces of CuAl2 (θ phase), in which the liner or cap changes"], "method": "Plane-wave PAW r²SCAN, at a cutoff of 570 eV, with no spin–orbit coupling, zero-point energy, tunnelling or entropy. The periodic cell has 175 sites and one defect, 8.5 Å from its images. Its size is fixed, as are the atoms at its second interface, 12.2 Å away through the CuAl2 and 10.4 Å on the other side. The perfect crystal's cell has 96 sites, and meshes that are about as dense. A learned potential proposed the defect's forms and the hops between them, some of several atoms at once, from 4.5 Å into the CuAl2, where heights are negative, to 1.0 Å beyond the interface. The guest wasn't tried on the sites of the SiO2 or inside that, where it may lie lower. An optimiser of ours then relaxed on r²SCAN's forces the forms that might be lowest, and the forms and saddles of the lowest routes, aiming at 0.03 eV/Å, on 4 k-points and with a Gaussian smearing of 0.25 eV. Those runs had no spin. For some lesser hop it found only a path that stays under the route's top, and no saddle. Hops in which atoms pass from site to site in a ring round the cell, or that take an antisite about half its width from the rest of the defect, were left out. Each relaxed hop was traced from end to end, in steps that move no atom by more than about 1 Å, so a short one may have no points but its ends and its top. No frequencies were calculated. Each energy is a single point on 22 k-points, with a search for lower electronic states, extrapolated from a smearing of 0.15 eV. There the program solves a few k-points and interpolates to the rest, and the search's trials take a coarser mesh. The other methods are such single points on r²SCAN's deciding structures, on 22 k-points, scaled to their own volume of CuAl2: PBEsol (510 eV, lengths × 1.0011) and RPBE (510 eV, lengths × 1.0199). Lengths, charges and moments are r²SCAN's. A route is a chain of hops that carries F on without end, at least partly along the named direction, and its migration barrier is its highest point over that defect's lowest form. Each migration barrier counts from the lowest state in its own cell, so where the interface binds the mover it can have a higher one than the crystal and still carry more.", "known_errors": "In random cases without a gap, a second search, twice as hard and on another potential, changed the easiest direction's value by 0.03 eV on average (2% of the mean value), and by over 0.1 eV in 4 of 32, and the other direction's by 0.02 eV on average (1% of the mean value), and by over 0.1 eV in 3 of 32. In tests, mostly of metals' grain boundaries, a new search in a cell of about twice the area changed the easiest direction's value by 0.15 eV on average (8% of the mean value), and by over 0.1 eV in 7 of 12, and the other direction's by 0.13 eV on average (6% of the mean value), and by over 0.1 eV in 3 of 11. One ordered boundary or interface at 0 K isn't a real one, which is more disordered and has many routes.", "lab_check": "This sort missed its lab check, of activation energies along wires' interfaces. Differences between liners or caps were off by 0.39 eV, or 128% of their measured size. Real liners and caps are often amorphous, and ours are crystals.", "clean_interface": {"method": "r²SCAN", "surface_cells_of_wire_and_partner": [3, 5], "angle_between_their_shortest_lattice_vectors_deg": 15.0, "wire_strain_percent": 0, "partner_principal_strains_percent": [3.5, -0.4], "wire_thickness_A": 12.2, "partner_thickness_A": 10.4, "wire_atoms_in_a_full_layer": 18, "wire_atoms_added_at_the_interface": 0, "wires_outer_layers": [{"atoms": 18, "spacing_from_the_partners_first_layer_A": 1.9}], "pairs_across_the_interface": {"Al-O": {"shortest_A": 1.76, "within_2.24_A": {"pairs_per_nm2": 16.7, "mean_A": 1.89}}, "Al-Si": {"shortest_A": 2.87}, "Cu-O": {"shortest_A": 3.07}, "Cu-Si": {"shortest_A": 4.09}}, "work_of_parting_one_layer_within_the_wire_J_m2": 2.42, "partner": "Every layer of it has distorted, by 0.38 to 1.07 Å.", "found_by": "learned potentials' searches over translations and the number of the wire's formula units, with the lowest forms relaxed in r²SCAN. The orientation and termination were chosen, and the interface was kept sharp."}, "in_the_perfect_crystal": [{"defect": "F as an interstitial", "searched": {"PET-MAD": {"starts": 27, "forms": 2, "paths": 20}, "r²SCAN": {"forms": 1, "paths": 1}}, "forms": [{"form": "A", "F": {"neighbours_A": {"Al": [1.77, 1.77]}, "next_atom_beyond_those_A": 2.86, "Voronoi_volume_A3": 12.7, "Bader_charge_e": -1.06}, "over_the_lowest_form_eV": {"r²SCAN": 0.0}}], "main_hops": [{"hop": 1, "between_forms": ["A", "A"], "atoms_that_move_A": [["F", 2.4]], "F_at_the_top": {"neighbours_A": {"Al": [2.09, 2.1, 2.1, 2.11]}, "next_atom_beyond_those_A": 3.04, "Voronoi_volume_A3": 12.7}, "top_over_its_two_ends_eV": {"r²SCAN": [0.26, 0.26]}, "top_over_the_lowest_form_eV": {"r²SCAN": 0.26}}], "lowest_route_in_any_direction": {"hops_in_a_repeat": 2, "repeat_A": 4.8, "highest_hop": 1, "migration_barrier_eV": {"r²SCAN": 0.26, "PBEsol": 0.24, "RPBE": 0.27}}}], "at_the_interface": [{"defect": "F as an interstitial", "searched": {"PET-MAD": {"starts": 224, "forms": 77, "paths": 348}, "r²SCAN": {"forms": 15, "paths": 12, "further_tops_looked_at": 27}}, "forms": [{"form": "A", "F": {"height_A": 0.2, "neighbours_A": {"Al": [1.81, 1.82]}, "next_atom_beyond_those_A": 2.54, "Voronoi_volume_A3": 16.8}, "over_the_lowest_form_eV": {"r²SCAN": 0.0}}, {"form": "B", "F": {"height_A": 0.0, "neighbours_A": {"Al": [1.79, 1.88]}, "next_atom_beyond_those_A": 2.53, "Voronoi_volume_A3": 13.9}, "atoms_between_sites": ["F", "O"], "host_atoms_well_off_their_sites": 1, "over_the_lowest_form_eV": {"r²SCAN": 0.02}}, {"form": "C", "F": {"height_A": 0.08, "neighbours_A": {"Al": [1.81, 1.82]}, "next_atom_beyond_those_A": 2.56, "Voronoi_volume_A3": 17.5}, "atoms_between_sites": ["F", "O"], "host_atoms_well_off_their_sites": 1, "over_the_lowest_form_eV": {"r²SCAN": 0.07}}, {"form": "D", "F": {"height_A": 0.0, "neighbours_A": {"Al": [1.72, 1.86]}, "next_atom_beyond_those_A": 2.5, "Voronoi_volume_A3": 14.9}, "over_the_lowest_form_eV": {"r²SCAN": 0.09}}, {"form": "E", "F": {"height_A": -2.81, "neighbours_A": {"Al": [1.79, 1.82]}, "next_atom_beyond_those_A": 2.94, "Voronoi_volume_A3": 14.6}, "atoms_between_sites": ["F", "O"], "host_atoms_well_off_their_sites": 1, "over_the_lowest_form_eV": {"r²SCAN": 0.9}}, {"form": "F", "F": {"height_A": -0.02, "neighbours_A": {"Al": [1.69]}, "next_atom_beyond_those_A": 2.46, "Voronoi_volume_A3": 14.4}, "atoms_between_sites": ["F", "O", "O"], "host_atoms_well_off_their_sites": 2, "over_the_lowest_form_eV": {"r²SCAN": 1.27}}, {"form": "G", "F": {"height_A": -0.67, "neighbours_A": {"Al": [1.72]}, "next_atom_beyond_those_A": 2.28, "Voronoi_volume_A3": 13.5}, "over_the_lowest_form_eV": {"r²SCAN": 1.72}}, {"form": "H", "F": {"height_A": -0.64, "neighbours_A": {"Al": [1.72]}, "next_atom_beyond_those_A": 2.33, "Voronoi_volume_A3": 13.4}, "over_the_lowest_form_eV": {"r²SCAN": 1.79}}], "main_hops": [{"hop": 1, "between_forms": ["G", "F"], "atoms_that_move_A": [["O", 0.82], ["F", 0.81]], "F_at_the_top": {"height_A": -0.67, "neighbours_A": {"Al": [1.72]}, "next_atom_beyond_those_A": 2.28, "Voronoi_volume_A3": 13.5}, "top": "Its higher end, as no barrier was found between the two.", "top_over_its_two_ends_eV": {"r²SCAN": [0.0, 0.45]}, "top_over_the_lowest_form_eV": {"r²SCAN": 1.72}}, {"hop": 2, "between_forms": ["H", "F"], "atoms_that_move_A": [["F", 0.79]], "F_at_the_top": {"height_A": -0.64, "neighbours_A": {"Al": [1.72]}, "next_atom_beyond_those_A": 2.33, "Voronoi_volume_A3": 13.4}, "top": "Its higher end, as no barrier was found between the two.", "top_over_its_two_ends_eV": {"r²SCAN": [0.0, 0.52]}, "top_over_the_lowest_form_eV": {"r²SCAN": 1.79}}, {"hop": 3, "between_forms": ["H", "E"], "atoms_that_move_A": [["F", 2.72]], "F_at_the_top": {"height_A": -0.99, "neighbours_A": {"Al": [1.76]}, "next_atom_beyond_those_A": 2.36, "Voronoi_volume_A3": 13.6}, "top_over_its_two_ends_eV": {"r²SCAN": [0.02, 0.92]}, "top_over_the_lowest_form_eV": {"r²SCAN": 1.81}}, {"hop": 4, "between_forms": ["D", "G"], "atoms_that_move_A": [["F", 2.16]], "F_at_the_top": {"height_A": -0.16, "neighbours_A": {"Al": [1.79, 2.11]}, "next_atom_beyond_those_A": 2.36, "Voronoi_volume_A3": 12.2}, "top_over_its_two_ends_eV": {"r²SCAN": [1.74, 0.11]}, "top_over_the_lowest_form_eV": {"r²SCAN": 1.83}}], "lowest_route_along_[010]": {"hops_in_a_repeat": 8, "repeat_A": {"[010]": 6.0, "[-100]": 6.0}, "highest_hop": 4, "migration_barrier_eV": {"r²SCAN": 1.83, "PBEsol": 1.71, "RPBE": 1.72}}, "lowest_route_along_[-100]": {"hops_in_a_repeat": 8, "repeat_A": {"[010]": 6.0, "[-100]": 6.0}, "highest_hop": 4, "migration_barrier_eV": {"r²SCAN": 1.83, "PBEsol": 1.71, "RPBE": 1.72}}}], "result": {"in the perfect crystal": {"migration_barrier_eV": {"r²SCAN": 0.26, "PBEsol": 0.24, "RPBE": 0.27}}, "along [010]": {"migration_barrier_eV": {"r²SCAN": 1.83, "PBEsol": 1.71, "RPBE": 1.72}}, "along [-100]": {"migration_barrier_eV": {"r²SCAN": 1.83, "PBEsol": 1.71, "RPBE": 1.72}}, "segregation_energy_eV_negative_if_bound": {"r²SCAN": -1.84, "PBEsol": -1.78, "RPBE": -1.8}, "easiest_top_over_the_lowest_state_in_the_perfect_crystal_eV": {"r²SCAN": -0.01, "PBEsol": -0.06, "RPBE": -0.08}, "easiest_direction_less_the_perfect_crystal_eV": {"r²SCAN": 1.57, "PBEsol": 1.47, "RPBE": 1.45}, "agreement": "The methods agree on the sign. In r²SCAN, PBEsol and RPBE the migration barrier is higher along the interface. They span 0.12 eV, or 8% of the largest.", "with_the_segregation_energy_counted": {"about": "That difference plus the segregation energy is the change in the activation energy of the flux that this defect carries, while it's dilute and in equilibrium with the perfect crystal. A strongly bound one soon fills its sites, and then gains less. Another defect may carry more.", "easiest_direction_less_the_perfect_crystal_eV": {"r²SCAN": -0.27, "PBEsol": -0.31, "RPBE": -0.35}, "agreement": "The methods agree on the sign. In r²SCAN, PBEsol and RPBE that flux has a lower activation energy along the interface. They span 0.08 eV, or 23% of the largest."}, "log10_rates": {"about": "The common logarithm of (kT/h) exp(−E/kT), per second, with that migration barrier as E. The prefactor is assumed, and entropies and correlation are left out, so it may be off by a few powers of ten. It's for a defect that is already there.", "at_100_C": {"easiest direction": {"r²SCAN": -11.8, "PBEsol": -10.2, "RPBE": -10.3, "spread": 1.6}, "perfect crystal": {"r²SCAN": 9.4, "PBEsol": 9.6, "RPBE": 9.2, "spread": 0.4}}, "at_400_C": {"easiest direction": {"r²SCAN": -0.6, "PBEsol": 0.3, "RPBE": 0.3, "spread": 0.9}, "perfect crystal": {"r²SCAN": 11.2, "PBEsol": 11.4, "RPBE": 11.1, "spread": 0.3}}}}, "structures": {"of": "F as an interstitial, at the interface, relaxed in r²SCAN", "cell_A": [[6.0007, 6.0007, 0.0], [-12.0015, 6.0007, 0.0], [0.117, 0.6609, 22.6178]], "interface_at_z_A": 11.31, "symbols": "Cu Cu Cu Cu Cu Cu Al Al Al Al Al Al Al Al Al Al Al Al Si Si Si Si Si O O O O O O O O O O Cu Cu Cu Cu Cu Cu Al Al Al Al Al Al Al Al Al Al Al Al Cu Cu Cu Cu Cu Cu Al Al Al Al Al Al Al Al Al Al Al Al Cu Cu Cu Cu Cu Cu Al Al Al Al Al Al Al Al Al Al Al Al Cu Cu Cu Cu Cu Cu Al Al Al Al Al Al Al Al Al Al Al Al O O O O O O O O O O Si Si Si Si Si O O O O O O O O O O Si Si Si Si Si O O O O O O O O O O Si Si Si Si Si O O O O O O O O O O Si Si Si Si Si O O O O O O O O O O F", "lowest_form_A": [[-5.81, 2.96, 0.87], [-3.74, 4.12, 1.24], [-5.97, 8.11, 0.37], [-9.64, 8.01, 22.04], [0.27, 1.27, 0.82], [2.13, 6.31, 22.44], [-5.55, 5.51, 0.09], [-1.92, 8.59, 21.19], [-2.03, 5.48, 22.26], [-4.16, 9.25, 1.24], [-5.25, 11.64, 22.08], [-7.88, 6.96, 1.01], [-7.92, 4.22, 0.27], [0.62, 3.66, 0.05], [-0.19, 6.17, 0.82], [4.25, 6.04, 0.82], [3.24, 3.54, 0.2], [-3.19, 2.9, 22.27], [-8.95, 5.58, 20.03], [0.97, 8.28, 19.82], [-7.19, 10.13, 20.23], [-3.84, 6.82, 20.08], [-0.74, 3.49, 20.2], [-2.27, 10.51, 21.09], [2.0, 7.92, 21.02], [-5.87, 10.19, 21.18], [-2.44, 6.66, 20.94], [0.51, 3.32, 21.2], [-0.46, 8.73, 20.32], [-8.46, 9.69, 21.11], [-5.09, 6.61, 21.02], [-2.03, 3.93, 21.16], [-10.15, 6.34, 20.8], [-4.2, 6.75, 1.76], [-2.01, 7.81, 1.08], [-9.87, 5.68, 1.41], [-7.16, 9.69, 1.96], [1.94, 7.03, 1.82], [-1.15, 3.59, 1.75], [-3.0, 8.56, 3.33], [-5.2, 4.77, 3.09], [-0.21, 7.7, 3.11], [-8.08, 5.74, 3.29], [2.75, 2.84, 3.22], [-5.04, 10.5, 3.39], [-6.13, 7.69, 3.1], [3.8, 5.63, 3.34], [-3.2, 2.83, 3.27], [0.84, 4.78, 2.99], [-0.27, 1.64, 3.16], [-2.23, 5.66, 2.87], [-7.09, 3.72, 4.22], [-4.14, 6.67, 4.35], [-7.14, 9.67, 4.43], [-10.19, 6.7, 4.16], [-1.12, 3.73, 4.25], [1.83, 6.73, 4.29], [-6.17, 5.76, 5.48], [-2.06, 7.56, 5.57], [-3.14, 4.7, 5.5], [-5.12, 8.71, 5.6], [-6.22, 11.77, 5.55], [-8.15, 7.66, 5.52], [-3.2, 10.61, 5.5], [0.91, 2.71, 5.49], [-0.16, 5.73, 5.43], [-2.09, 1.67, 5.52], [2.77, 4.62, 5.64], [-5.07, 2.76, 5.48], [-4.14, 6.7, 6.79], [-1.12, 9.68, 6.58], [-10.14, 6.66, 6.67], [-7.2, 9.69, 6.87], [1.9, 6.72, 6.75], [-1.13, 3.72, 6.65], [-3.18, 8.78, 7.82], [-5.04, 4.65, 7.82], [-0.22, 7.52, 7.77], [-7.95, 5.8, 7.65], [-9.24, 8.68, 8.02], [-5.17, 10.63, 7.87], [-6.12, 7.77, 8.04], [3.95, 5.8, 7.98], [-3.13, 2.77, 7.85], [0.88, 4.7, 7.81], [-0.04, 1.66, 8.0], [-2.2, 5.68, 8.06], [-1.03, 9.55, 8.88], [-4.16, 6.84, 9.3], [-7.2, 9.76, 9.43], [-10.01, 6.4, 9.09], [-1.1, 3.68, 9.02], [1.96, 6.72, 9.25], [-5.97, 5.43, 10.24], [-2.3, 8.05, 10.31], [-1.63, 5.09, 10.89], [-5.56, 8.2, 10.84], [-5.53, 11.14, 10.59], [-7.95, 7.35, 10.06], [-8.53, 4.78, 10.14], [-10.4, 7.8, 11.01], [0.88, 4.1, 10.36], [-2.38, 2.37, 10.54], [3.38, 5.49, 10.83], [0.89, 8.78, 9.97], [-2.49, 9.53, 11.54], [2.44, 5.36, 12.31], [-6.26, 7.65, 12.4], [-2.69, 3.93, 11.82], [-11.38, 6.5, 11.9], [-5.23, 4.02, 11.41], [4.17, 7.09, 11.71], [-4.97, 9.76, 11.73], [-0.04, 4.97, 11.76], [-8.77, 7.61, 11.78], [-4.12, 4.17, 12.6], [-0.66, 0.86, 12.85], [-3.66, 9.58, 12.7], [0.99, 5.42, 12.96], [-7.72, 7.85, 13.01], [-3.58, 10.84, 13.67], [0.46, 6.84, 13.55], [-8.02, 9.32, 13.59], [-4.26, 5.66, 13.2], [-0.42, 2.22, 13.63], [-4.26, 3.09, 13.78], [5.15, 5.64, 13.86], [-3.55, 8.19, 13.47], [0.99, 4.35, 14.18], [-7.99, 6.83, 14.22], [-8.8, 5.6, 14.86], [1.05, 7.9, 14.63], [-7.38, 10.33, 14.67], [-3.86, 6.81, 14.25], [0.04, 3.23, 14.81], [-7.76, 4.56, 15.48], [2.15, 7.11, 15.5], [-6.18, 9.53, 15.42], [-2.52, 6.31, 15.01], [0.82, 2.42, 15.95], [-0.09, 8.53, 15.59], [3.55, 4.83, 15.75], [-5.03, 7.11, 15.32], [-1.29, 3.95, 15.36], [-9.86, 6.13, 15.95], [-0.88, 9.64, 16.47], [2.72, 5.97, 16.51], [-5.68, 8.24, 16.27], [-2.01, 5.2, 16.08], [-10.51, 7.29, 16.88], [-1.93, 8.94, 17.5], [1.51, 5.19, 17.26], [-6.88, 7.48, 17.06], [-3.28, 4.53, 16.79], [-11.67, 6.64, 17.79], [-5.85, 4.58, 17.28], [3.7, 6.78, 17.5], [-4.55, 8.79, 17.3], [-0.99, 5.98, 17.05], [-9.35, 7.97, 17.79], [-4.39, 4.64, 17.95], [4.91, 6.8, 18.56], [-3.34, 9.22, 18.24], [0.22, 5.71, 18.1], [-7.83, 7.8, 18.34], [-3.46, 10.75, 18.72], [0.74, 7.04, 18.8], [-7.14, 9.12, 18.96], [-4.06, 6.06, 18.68], [-1.12, 2.18, 19.36], [-4.26, 3.45, 19.0], [4.67, 5.62, 19.62], [-3.41, 8.39, 19.67], [-0.38, 4.67, 19.16], [-7.85, 6.63, 19.46], [-1.8, 6.79, 11.51]], "top_of_the_easiest_route_A": [[-5.81, 2.96, 0.87], [-3.74, 4.12, 1.24], [-5.97, 8.11, 0.37], [-9.64, 8.01, 22.04], [0.27, 1.27, 0.82], [2.13, 6.31, 22.44], [-5.55, 5.51, 0.09], [-1.92, 8.59, 21.19], [-2.03, 5.48, 22.26], [-4.16, 9.25, 1.24], [-5.25, 11.64, 22.08], [-7.88, 6.96, 1.01], [-7.92, 4.22, 0.27], [0.62, 3.66, 0.05], [-0.19, 6.17, 0.82], [4.25, 6.04, 0.82], [3.24, 3.54, 0.2], [-3.19, 2.9, 22.27], [-8.95, 5.58, 20.03], [0.97, 8.28, 19.82], [-7.19, 10.13, 20.23], [-3.84, 6.82, 20.08], [-0.74, 3.49, 20.2], [-2.27, 10.51, 21.09], [2.0, 7.92, 21.02], [-5.87, 10.19, 21.18], [-2.44, 6.66, 20.94], [0.51, 3.32, 21.2], [-0.46, 8.73, 20.32], [-8.46, 9.69, 21.11], [-5.09, 6.61, 21.02], [-2.03, 3.93, 21.16], [-10.15, 6.34, 20.8], [-4.2, 6.76, 1.75], [-2.0, 7.81, 1.08], [-9.87, 5.68, 1.41], [-7.14, 9.71, 1.95], [1.94, 7.04, 1.81], [-1.15, 3.61, 1.74], [-2.99, 8.56, 3.33], [-5.19, 4.78, 3.1], [-0.2, 7.72, 3.11], [-8.07, 5.75, 3.29], [2.78, 2.85, 3.2], [-5.03, 10.5, 3.39], [-6.13, 7.7, 3.11], [3.81, 5.65, 3.35], [-3.19, 2.85, 3.26], [0.87, 4.8, 2.98], [-0.27, 1.65, 3.15], [-2.24, 5.67, 2.85], [-7.08, 3.73, 4.22], [-4.15, 6.7, 4.34], [-7.13, 9.68, 4.43], [-10.18, 6.71, 4.14], [-1.1, 3.76, 4.22], [1.84, 6.75, 4.28], [-6.15, 5.77, 5.5], [-2.07, 7.59, 5.58], [-3.13, 4.72, 5.47], [-5.12, 8.72, 5.62], [-6.21, 11.77, 5.55], [-8.14, 7.66, 5.52], [-3.18, 10.62, 5.5], [0.95, 2.73, 5.44], [-0.14, 5.77, 5.43], [-2.07, 1.7, 5.5], [2.79, 4.65, 5.64], [-5.04, 2.8, 5.46], [-4.16, 6.72, 6.8], [-1.11, 9.7, 6.58], [-10.14, 6.66, 6.66], [-7.19, 9.7, 6.88], [1.94, 6.77, 6.74], [-1.07, 3.73, 6.59], [-3.14, 8.72, 7.93], [-4.99, 4.62, 7.84], [-0.16, 7.59, 7.73], [-7.96, 5.81, 7.67], [-9.25, 8.68, 8.01], [-5.13, 10.59, 7.88], [-6.11, 7.76, 8.1], [3.93, 5.79, 8.0], [-3.02, 2.76, 7.91], [0.94, 4.76, 7.82], [-0.08, 1.69, 7.88], [-2.16, 5.75, 7.89], [-1.0, 9.59, 8.87], [-4.12, 6.78, 9.39], [-7.23, 9.75, 9.44], [-10.09, 6.42, 9.09], [-1.08, 3.87, 8.94], [2.03, 6.87, 9.27], [-6.0, 5.38, 10.26], [-2.14, 7.97, 10.4], [-1.84, 5.3, 10.76], [-5.65, 8.16, 10.88], [-5.55, 11.11, 10.62], [-8.07, 7.34, 10.11], [-8.6, 4.73, 10.11], [-10.62, 7.88, 10.95], [0.89, 4.39, 10.47], [-2.35, 2.37, 10.69], [3.41, 5.48, 10.81], [0.54, 8.49, 10.29], [-2.52, 9.54, 11.55], [2.05, 5.11, 11.94], [-6.42, 7.67, 12.41], [-2.8, 3.94, 11.71], [-11.48, 6.47, 11.91], [-5.37, 3.94, 11.51], [3.92, 6.86, 11.97], [-5.0, 9.71, 11.74], [-0.36, 5.09, 11.8], [-8.95, 7.66, 11.78], [-4.17, 4.15, 12.6], [-0.74, 0.77, 12.92], [-3.68, 9.54, 12.7], [0.78, 5.42, 12.91], [-7.88, 7.88, 13.0], [-3.64, 10.77, 13.71], [0.51, 6.89, 13.51], [-8.14, 9.36, 13.61], [-4.3, 5.64, 13.18], [-0.51, 2.12, 13.75], [-4.19, 3.09, 13.81], [5.21, 5.55, 13.96], [-3.55, 8.13, 13.46], [0.87, 4.34, 14.11], [-8.14, 6.86, 14.22], [-8.83, 5.57, 14.87], [1.09, 7.91, 14.64], [-7.41, 10.27, 14.71], [-3.84, 6.76, 14.25], [0.03, 3.18, 14.84], [-7.7, 4.58, 15.43], [2.16, 7.07, 15.5], [-6.23, 9.4, 15.41], [-2.48, 6.22, 14.94], [0.96, 2.42, 15.89], [-0.07, 8.53, 15.59], [3.55, 4.78, 15.81], [-4.97, 7.04, 15.36], [-1.25, 3.88, 15.51], [-9.87, 6.04, 16.01], [-0.88, 9.64, 16.45], [2.71, 5.95, 16.54], [-5.67, 8.17, 16.29], [-2.0, 5.17, 16.09], [-10.48, 7.27, 16.88], [-1.95, 8.95, 17.46], [1.48, 5.18, 17.26], [-6.84, 7.41, 17.1], [-3.3, 4.53, 16.79], [-11.69, 6.68, 17.76], [-5.87, 4.58, 17.29], [3.67, 6.78, 17.52], [-4.56, 8.79, 17.29], [-1.02, 6.0, 17.07], [-9.32, 7.94, 17.8], [-4.4, 4.64, 17.96], [4.9, 6.8, 18.56], [-3.34, 9.23, 18.23], [0.19, 5.72, 18.1], [-7.8, 7.78, 18.36], [-3.46, 10.75, 18.72], [0.74, 7.04, 18.8], [-7.13, 9.11, 18.96], [-4.06, 6.06, 18.68], [-1.14, 2.18, 19.37], [-4.26, 3.45, 19.0], [4.69, 5.62, 19.61], [-3.4, 8.39, 19.66], [-0.4, 4.67, 19.16], [-7.84, 6.62, 19.49], [-12.62, 8.52, 11.15]]}, "run_times": ["search for forms and paths on the learned potential PET-MAD (176 atoms): 10,964 s on 16 vCPUs (AMD EPYC).", "r²SCAN relaxations of forms, paths and saddles in the DFT code, 15 runs (176 atoms): 9 to 272 s each on one H100.", "force constants on the learned potential PET-MAD, from which DFT's optimiser starts, 12 runs (176 atoms): 44 to 200 s each on 8 vCPUs (AMD EPYC, Intel Xeon).", "search for forms and paths on the learned potential PET-MAD, 16 runs (97 to 176 atoms): 2 to 777 s each on 8 vCPUs (AMD EPYC, Intel Xeon).", "r²SCAN single point, with a search for lower electronic states, in the DFT code, 11 runs (175 to 176 atoms): 38 to 56 s each on one H100.", "PBEsol stresses of the perfect crystal, for its lattice, in the DFT code (6 atoms): 51 s on 16 vCPUs (AMD EPYC).", "PBEsol single point, with a search for lower electronic states, in the DFT code, 4 runs (176 atoms): 22 to 27 s each on one H100.", "RPBE stresses of the perfect crystal, for its lattice, in the DFT code (6 atoms): 49 s on 16 vCPUs (AMD EPYC).", "RPBE single point, with a search for lower electronic states, in the DFT code, 4 runs (176 atoms): 23 to 35 s each on one H100.", "PBEsol single point, with a search for lower electronic states, in the DFT code (175 atoms): 23 s on one H200.", "RPBE single point, with a search for lower electronic states, in the DFT code (175 atoms): 29 s on one H200.", "r²SCAN relaxations of forms, paths and saddles in the DFT code, 2 runs (97 atoms): 258 to 275 s each on 8 vCPUs (AMD EPYC 9755).", "r²SCAN single point, with a search for lower electronic states, in the DFT code, 3 runs (96 to 97 atoms): 654 to 706 s each on 8 vCPUs (AMD EPYC, AMD EPYC 9755).", "PBEsol single point, with a search for lower electronic states, in the DFT code, 3 runs (96 to 97 atoms): 245 to 347 s each on 8 vCPUs (AMD EPYC 9755, Intel Xeon).", "RPBE single point, with a search for lower electronic states, in the DFT code, 3 runs (96 to 97 atoms): 241 to 378 s each on 8 vCPUs (AMD EPYC 9755, Intel Xeon)."]}